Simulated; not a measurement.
{"property": "segregation of a dopant, solute or vacancy to a planar fault", "host": "InP", "host_structure": "zinc-blende", "fault": "antiphase boundary on (1 1 0)", "guest": "Sb on a site of P, neutral", "series": ["Guests on sites of P at the antiphase boundary on (1 1 0) in zinc-blende InP"], "definition": "A segregation energy is that of the cell with the guest at a site, less that with it at the reference, 7.3 Å from the fault's middle. A negative one means that the fault binds the guest. The two elements change places across the boundary, so that as built like atoms bond, as many of each. As the clean fault relaxed, its two sides moved 0.7 Å sideways from the ideal structure's. The record is for this charge alone, which needn't be the stable one.", "method": "r²SCAN, with plane waves and PAW, in a fixed periodic cell of 192 sites, in which the faults lie 17 Å apart and the guest 11.8 Å from its images. The learned potential PET-MAD, which knows no charge, relaxed 16 starts, with the guest or its neighbours pushed off each site. r²SCAN relaxed every atom, from each ideal site, shaken and without symmetry. The plane waves faded out smoothly about a cutoff of 360 eV, with Gaussian smearing of 0.01 eV, and energies are taken to zero width. The k-mesh was 2×2×1, shifted off Γ. The DFT code's search for lower electronic states ran on each final structure, and included magnetic ones. HSE06 and PBEsol repeated the main sites as single points on r²SCAN's structures, at 300 and 300 eV. The structures were scaled by 0.995 for PBEsol, which brings the pure host to that functional's own volume. There is no spin–orbit coupling, and no vibration or temperature. Neighbours are listed out to 3.12 Å, or to 1.22 times the nearest one's distance if that is more.", "known_errors": "No segregation energy has been checked against a measurement. Wider or longer cells moved ten guests' energies by 0.003 eV (3%) on average, and at most by 0.019. A search with about three times the starts, and harder shakes, changed one of 32 cases drawn at random by over 0.01 eV: an interstitial H, by 0.08. None of those guests had a lone pair.", "doubts": ["Some of these results are doubtful; see the notes after them."], "segregation_energy_on_the_site_nearest_the_fault's_middle_eV": {"r2SCAN": -0.186, "HSE06": -0.176, "PBEsol": -0.138}, "agreement": "The methods agree on the sign. They span 0.048, or 29% of their mean size.", "sites": [{"height_ang": -1.0, "segregation_energy_eV": {"r2SCAN": -0.186, "HSE06": -0.176, "PBEsol": -0.138}, "r2SCAN": {"without_the_guest": {"neighbours_ang": "1 P at 2.219, 2 In at 2.594, 1 In at 2.616", "bader_charge_e": -0.66}, "neighbours_ang": "1 P at 2.505, 2 In at 2.789, 1 In at 2.808", "move_off_the_site_ang": 0.05, "bader_charge_e": -0.21, "gap_on_a_mesh_that_misses_the_band_edges_eV": 1.56}}, {"height_ang": -3.2, "segregation_energy_eV": {"r2SCAN": 0.057, "HSE06": 0.061, "PBEsol": 0.05}, "r2SCAN": {"without_the_guest": {"neighbours_ang": "1 In at 2.545, 3 In at 2.553", "bader_charge_e": -0.98}, "neighbours_ang": "3 In at 2.748, 1 In at 2.751", "move_off_the_site_ang": 0.01, "bader_charge_e": -0.6, "gap_on_a_mesh_that_misses_the_band_edges_eV": 1.53}}, {"height_ang": -5.18, "segregation_energy_eV": {"r2SCAN": -0.06}, "r2SCAN": {"without_the_guest": {"neighbours_ang": "2 In at 2.558, 1 In at 2.564, 1 In at 2.573", "bader_charge_e": -0.97}, "neighbours_ang": "2 In at 2.751, 2 In at 2.767", "move_off_the_site_ang": 0.03, "bader_charge_e": -0.59, "gap_on_a_mesh_that_misses_the_band_edges_eV": 1.56}}, {"height_ang": -7.35, "role": "the reference", "stands_at_eV": 0.0, "r2SCAN": {"without_the_guest": {"neighbours_ang": "1 In at 2.551, 3 In at 2.559", "bader_charge_e": -0.97}, "neighbours_ang": "3 In at 2.749, 1 In at 2.757", "move_off_the_site_ang": 0.02, "bader_charge_e": -0.59, "gap_on_a_mesh_that_misses_the_band_edges_eV": 1.56}}], "relaxation_volume_at_the_reference_from_the_cell's_pressure_r2SCAN_ang3": 15.8, "clean_fault_r2SCAN": {"energy_mJ_per_m2": 469, "expansion_along_the_normal_ang": 0.007, "volume_for_each_site_ang3": 25.77}, "perfect_crystal_r2SCAN": {"space_group": "F-43m (216)", "unstrained_cell_to_which_the_indices_refer": {"a_ang": 5.907, "b_ang": 5.907, "c_ang": 5.907, "alpha": 90.0, "beta": 90.0, "gamma": 90.0}, "bulk_modulus_at_fixed_shape_and_sites_GPa": 68, "unstrained_gap_eV": 1.03}, "structures_r2SCAN": {"about": "The atoms are those nearest the guest, in Å from it, with z along the fault's normal.", "cell_ang": [[0.0, 11.814, 0.0], [-12.53, 0.0, 0.0], [0.0, 0.0, 33.429]], "at_a_height_of_-1.0_ang": ["Sb 0.000 0.000 0.000", "P -0.001 1.106 2.248", "In -2.266 -1.627 0.002", "In 2.265 -1.627 0.002", "In -0.001 1.732 -2.210", "In -2.106 2.574 2.091", "In 2.105 2.573 2.091", "P 2.111 -2.875 -2.205", "P -2.113 -2.875 -2.205", "P -0.001 0.120 -4.202", "P 4.215 0.045 0.030", "P -4.216 0.045 0.030", "In 0.000 -0.570 4.201", "P 2.118 3.129 -2.202", "P -2.120 3.129 -2.202", "In -2.123 -3.403 2.075", "In 2.123 -3.403 2.076"], "at_the_reference": ["Sb 0.000 0.000 0.000", "In 2.232 -1.602 0.100", "In -2.232 -1.602 0.100", "In 0.000 1.591 2.243", "In 0.000 1.589 -2.253", "P 2.115 2.994 -2.036", "P -2.114 2.994 -2.036", "P 2.116 -3.001 -2.030", "P -2.116 -3.001 -2.030", "P 4.205 -0.002 0.014", "P -4.205 -0.002 0.014", "P 0.000 0.008 4.225", "P 0.000 -0.004 -4.246", "P 2.120 2.996 2.223", "P -2.119 2.996 2.223", "P 2.116 -3.005 2.228", "P -2.115 -3.005 2.228"]}, "notes_on_the_results": {"doubts": ["The two farthest sites differ by 0.060 eV, or 32% of the largest energy near the fault, so the reference is that uncertain."]}, "run_times": ["r²SCAN relaxation of the perfect crystal, in the DFT code (2 atoms): 7 s on 8 vCPUs (AMD EPYC).", "a search of a boundary's structures on the learned potential PET-MAD (32 atoms): 33 s on 16 vCPUs (Intel Xeon).", "r²SCAN relaxation of a fault, with single points of it and of the perfect crystal, in the DFT code (32 atoms): 157 s on 16 vCPUs (AMD EPYC).", "a search of a guest's sites and forms on the learned potential PET-MAD (192 atoms): 102 s on 16 vCPUs (AMD EPYC).", "r²SCAN runs of the wide cell without a guest, in the DFT code, 2 runs (192 atoms): 11 to 101 s each on 16 vCPUs (AMD EPYC).", "r²SCAN relaxation and single point of a guest at one site, in the DFT code, 4 runs (192 atoms): 259 to 608 s each on 16 vCPUs (AMD EPYC, Intel Xeon).", "HSE06 single points on r²SCAN's structures, in the DFT code (192 atoms): 2,537 s on 32 vCPUs (AMD EPYC 9755).", "PBEsol search for the perfect crystal's volume, in the DFT code (2 atoms): 4 s on 8 vCPUs (AMD EPYC).", "PBEsol single points on r²SCAN's structures, in the DFT code, 3 runs (192 atoms): 109 to 148 s each on 16 vCPUs (AMD EPYC, Intel Xeon, Intel Xeon 6975P-C)."]}